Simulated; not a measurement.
{"material": "P6/mmm YSi₂(10-11) on P6₃cm YInO₃(11-20)", "family": "metals on semiconductors and insulators", "design": {"substrate": "YInO3", "film": "YSi2 P6/mmm", "fit": 1}, "method": "One abrupt interface between two stoichiometric slabs in vacuum, at 0 K, with the film strained to the substrate. Indices are on the axes of each space group's standard setting. Each crystal was relaxed beforehand in r²SCAN+rVV10 in VASP. The learned potential PET-MAD ranked its faces and endings, and with D3 chose the arrangement, and but for magnetic metals and some other magnets set the film's thinning and inner displacements and each slab's far face, which DFT holds as they are. r²SCAN+rVV10 in our DFT code (PAW, 480 eV, dipole correction) relaxed up to 6 Å on each side of the interface, and the same atoms of each slab alone, for up to three pairs of endings. The values are those of the pair with the highest work of separation less the cost of its two cuts, which is the potential's less what the bare slabs gain in DFT. Band edges are those of the unstrained bulk crystals in HSE06, plus any spin–orbit shift from r²SCAN in VASP, lined up by the atoms' potentials in each slab's middle, and followed to the interface along any field there.", "check_against_measurements": {"summary": "The barriers were compared with published measurements on 249 pairs, whatever face was measured and with a pair's two barriers related by its measured gap, and were 0.45 eV off for electrons and 0.53 for holes (root mean square), with the largest misses on wide gaps. Their differences between two substrates under one metal beat predicting none, though for electrons only narrowly without the gaps of over 5 eV, but those between two metals on one substrate didn't: they were 0.44 eV off against 0.38, though 70% of those measured at 0.2 eV or more had the right sign. The works were compared with those of 62 pairs, mostly from liquid drops on ceramics or glass and then raised by 28% (the median by which the solid metals' calculated surface energies exceed their liquids' measured surface tensions), and were 0.76 J/m² too high on average, most of all on nitrides, SiC and diamond, and their differences were worse than predicting none (1.04 against 0.54 J/m²). The dipole is unchecked. Where two metals' barriers were calculated to differ by 0.65 eV or more, the measured difference was typically a third of that, so a ranking of metals is the calculation's, and may not hold in real contacts. The 25 electron barriers that were calculated at 0.6 eV or less, with 1.5 eV or more for holes, were 0.5 eV too low on average. About a fifth of the library was added after this comparison: most of its magnets, ordered alloys and semimetals, every crystal of over 24 atoms, and those with Pr, Nd or a noble gas. Eleven electron barriers with those metals, seven of them Cr's, were then 0.77 eV off, or 0.43 without Cr on BN, which was 2.2 eV too low. Three more were stopped unfinished.", "properties": {"electron barrier": {"bar": "missed, with an error in a change of substrate of 0.63 eV, against a bar of 0.40 and 1.31 for predicting no change", "least_change_taken_as_resolved": "0.65 eV"}, "hole barrier": {"bar": "missed, with an error in a change of substrate of 0.80 eV, against a bar of 0.40 and 1.71 for predicting no change", "least_change_taken_as_resolved": "0.8 eV"}}, "failed": {"a barrier's change between two metals on one substrate": "an error of 0.44 eV, against a bar of 0.40 and 0.38 for predicting no change", "work of separation": "an error in a change of 1.04 J/m², against a bar of 0.45 and 0.54 for predicting no change"}}, "known_limit": "Against measurements of liquid metals on crystals with a gap, this method's works of separation did worse than predicting no change. They are those of ideal, clean faces, and can be many times the measured ones, above all on diamond, SiC and nitrides.", "warnings": ["Only those faces of YInO₃ that have small cells were tried, so it may have one of lower energy.", "Nothing tests how far the two crystals would react in time, or whether this interface could be grown. Other faces, endings or oxygen contents can give very different values."], "caution": "Some of these results are doubtful; see the notes after them.", "substrate": {"formula": "YInO3", "space_group": "P6_3cm", "lattice_lengths_A": [6.275, 6.275, 12.263], "face": "(11-20)", "cells_in_the_ending": 1, "outer_planes_before_relaxing": "In₃O₅, O at 0.4 Å, Y₆O₆ at 1.2 Å, In₃O₅ at 2.2 Å", "on_the_relaxed_bare_face": "each element's outermost atom lies at a depth of 0.0 Å for O, 0.2 Å for In and 1.2 Å for Y", "hse06_gap_eV": 3.57, "r2scan_rvv10_gap_without_spin_orbit_coupling_eV": 2.59, "spin_orbit_coupling_included": true, "bare_ionisation_energy_eV": 6.85, "bare_electron_affinity_eV": 3.27}, "film": {"formula": "YSi2", "space_group": "P6/mmm", "lattice_lengths_A": [4.067, 4.067, 3.975], "face": "(10-11)", "cells_in_the_ending": 1, "outer_planes_before_relaxing": "Si, Y at 0.4 Å, Si at 0.9 Å, Si at 2.6 Å", "on_the_relaxed_bare_face": "each element's outermost atom lies at a depth of 0.0 Å for Si and 0.7 Å for Y", "note": "The lattice lengths are the unstrained crystal's, and the bare levels the strained film's.", "bare_work_function_eV": 4.11}, "fit": "6 cells of YSi₂(10-11) on 1 of YInO₃(11-20), with [10-1-2] along [1-100], in 133.3 Å² and 270 atoms; the film is strained by +2.3% and +0.5% in the plane and −0.8% along its normal", "values": {"electron_barrier_eV": 0.16, "hole_barrier_eV": 3.41, "work_of_separation_J_per_m2": 1.09, "shortest_distance_across_A": 1.71, "interface_dipole_eV": 0.67}, "standard_errors": {"electron_barrier_eV": 0.2, "hole_barrier_eV": 0.2, "interface_dipole_eV": 0.2}, "definitions": {"electron_barrier_eV": "The substrate's conduction edge less the Fermi level.", "hole_barrier_eV": "The Fermi level less the substrate's valence edge.", "work_of_separation_J_per_m2": "The energy to part the interface into two relaxed slabs, with the film still strained.", "shortest_distance_across_A": "The shortest distance between an atom of the substrate and one of the film.", "interface_dipole_eV": "How far joining raises the film's levels against the substrate's, from where a common vacuum level puts them.", "standard_errors": "Rough allowances for tied endings, a field in a slab, charge in r²SCAN's bands or a semimetal's gap on the k-mesh. They aren't statistical, and leave out the method's own error."}, "search": ["the learned potential PET-MAD, with D3's dispersion, relaxed 32 placings, and has a work of separation of 1.16 J/m² for this one", "YInO₃ ends, before relaxing and in one cell of its face, in In₃O₅, O at 0.4 Å, Y₆O₆ at 1.2 Å, In₃O₅ at 2.2 Å", "YSi₂ ends, before relaxing and in one cell of its face, in Si, Y at 0.4 Å, Si at 0.9 Å, Si at 2.6 Å"], "other_endings": [], "bonding": "shortest distance across 1.71 Å (Si–O, the film's atom first); contacts within 1.17 times their covalent radii and 0.7 Å of both atoms' shortest: Si–O 1.5 per nm² at 1.71 Å, Y–O 2.3 per nm² at 2.09–2.25 Å, Si–In 2.3 per nm² at 2.81–2.85 Å, Y–In 1.5 per nm² at 3.02–3.44 Å, Si–Y 1.5 per nm² at 3.23–3.36 Å, Y–Y 0.8 per nm² at 4.08 Å", "structure": {"cell_A": [[10.869, 0.0, 0.0], [0.0, 12.263, 0.0], [0.0, 0.0, 44.8]], "symbols": "O O O In In In O O O Y Y Y Y Y Y O O O O O O O O O In In In O O O O O O In In In O O O Y Y Y Y Y Y O O O O O O O O O In In In O O O O O O In In In O O O Y Y Y Y Y Y O O O O O O O O O In In In O O O O O O In In In O O O Y Y Y Y Y Y O O O O O O O O O In In In O O O O O O In In In O O O Y Y Y Y Y Y O O O O O O O O O In In In O O O O O O In In In O O O Y Y Y Y Y Y O O O O O O O O O In In In O O O Si Y Si Si Y Si Si Y Si Si Y Si Si Y Si Si Y Si Si Y Si Si Y Si Si Y Si Si Y Si Si Y Si Si Y Si Si Y Si Si Y Si Si Y Si Si Y Si Si Y Si Si Y Si Si Y Si Si Y Si Si Y Si Si Y Si Si Y Si Si Y Si Si Y Si Si Y Si Si Y Si Si Y Si Si Y Si Si Y Si", "substrate_atoms": 180, "positions_from_the_learned_potential_A": [[0.0, 7.45, 6.7], [7.38, 11.36, 6.85], [3.5, 11.36, 6.85], [0.0, 9.47, 6.96], [7.25, 9.35, 6.96], [3.63, 9.35, 6.96], [7.14, 7.33, 6.88], [3.74, 7.34, 6.88], [0.0, 11.48, 7.0], [5.44, 12.05, 8.01], [5.44, 6.12, 7.93], [1.85, 0.36, 7.96], [9.1, 6.65, 7.97], [9.02, 0.36, 7.96], [1.78, 6.65, 7.97], [5.44, 3.82, 7.91], [5.44, 9.69, 8.01], [1.82, 2.72, 7.88], [9.07, 9.06, 8.01], [9.05, 2.72, 7.88], [1.81, 9.06, 8.01], [0.0, 5.35, 8.68], [3.85, 1.12, 8.83], [7.02, 1.12, 8.83], [3.62, 3.26, 8.78], [7.25, 3.26, 8.78], [0.0, 3.21, 8.78], [3.39, 5.39, 8.96], [7.48, 5.39, 8.96], [0.0, 1.06, 9.1], [5.44, 7.25, 9.82], [2.0, 11.48, 9.91], [8.87, 11.48, 9.91], [5.44, 9.35, 10.07], [1.82, 9.41, 10.06], [9.05, 9.41, 10.06], [1.63, 7.3, 10.09], [9.24, 7.3, 10.09], [5.44, 11.43, 10.2], [0.0, 12.23, 11.03], [0.0, 6.01, 11.02], [7.24, 0.44, 11.02], [3.61, 6.46, 11.02], [3.63, 0.44, 11.02], [7.26, 6.46, 11.02], [0.0, 3.62, 10.96], [0.0, 9.81, 11.04], [7.25, 2.94, 10.97], [3.62, 9.0, 11.04], [3.62, 2.94, 10.97], [7.25, 9.0, 11.04], [5.43, 5.33, 11.88], [9.21, 1.15, 11.97], [1.66, 1.15, 11.97], [9.06, 3.25, 12.06], [1.81, 3.25, 12.06], [5.43, 3.25, 12.06], [8.9, 5.33, 12.15], [1.97, 5.33, 12.15], [5.43, 1.15, 12.24], [0.0, 7.28, 12.93], [7.4, 11.46, 13.02], [3.46, 11.46, 13.02], [0.0, 9.38, 13.11], [7.25, 9.38, 13.11], [3.62, 9.38, 13.11], [7.1, 7.28, 13.19], [3.77, 7.28, 13.19], [0.0, 11.46, 13.29], [5.43, 12.2, 14.15], [5.43, 6.07, 14.15], [1.81, 0.37, 14.15], [9.06, 6.51, 14.15], [9.06, 0.37, 14.15], [1.81, 6.51, 14.15], [5.43, 3.65, 14.15], [5.43, 9.78, 14.15], [1.81, 2.91, 14.15], [9.06, 9.04, 14.15], [9.06, 2.91, 14.15], [1.81, 9.04, 14.15], [0.0, 5.33, 15.02], [3.77, 1.15, 15.11], [7.1, 1.15, 15.11], [3.62, 3.25, 15.2], [7.25, 3.25, 15.2], [0.0, 3.25, 15.2], [3.46, 5.33, 15.29], [7.4, 5.33, 15.29], [0.0, 1.15, 15.37], [5.43, 7.28, 16.07], [1.97, 11.46, 16.15], [8.9, 11.46, 16.15], [5.43, 9.38, 16.25], [1.81, 9.38, 16.24], [9.06, 9.38, 16.24], [1.66, 7.28, 16.33], [9.21, 7.28, 16.33], [5.43, 11.46, 16.43], [0.0, 12.2, 17.29], [0.0, 6.07, 17.29], [7.25, 0.37, 17.29], [3.62, 6.51, 17.29], [3.62, 0.37, 17.29], [7.25, 6.51, 17.29], [0.0, 3.65, 17.29], [0.0, 9.78, 17.29], [7.25, 2.91, 17.29], [3.62, 9.04, 17.29], [3.62, 2.91, 17.29], [7.25, 9.04, 17.29], [5.43, 5.33, 18.15], [9.21, 1.15, 18.25], [1.66, 1.15, 18.25], [9.06, 3.25, 18.34], [1.81, 3.25, 18.34], [5.43, 3.25, 18.34], [8.9, 5.33, 18.43], [1.97, 5.33, 18.43], [5.43, 1.15, 18.51], [0.0, 7.28, 19.21], [7.4, 11.46, 19.29], [3.46, 11.46, 19.29], [0.0, 9.38, 19.38], [7.25, 9.38, 19.38], [3.62, 9.38, 19.38], [7.07, 7.28, 19.51], [3.79, 7.27, 19.5], [0.0, 11.46, 19.58], [5.43, 12.16, 20.39], [5.42, 6.07, 20.45], [1.84, 0.38, 20.37], [9.05, 6.55, 20.38], [9.06, 0.36, 20.37], [1.82, 6.52, 20.35], [5.46, 3.66, 20.46], [5.43, 9.74, 20.49], [1.88, 2.9, 20.43], [9.05, 9.05, 20.48], [9.05, 2.9, 20.43], [1.82, 9.05, 20.4], [10.85, 5.32, 21.19], [3.81, 1.15, 21.41], [7.06, 1.18, 21.38], [3.66, 3.26, 21.51], [7.28, 3.28, 21.5], [0.04, 3.24, 21.38], [3.42, 5.33, 21.71], [7.42, 5.35, 21.65], [10.86, 1.14, 21.62], [5.39, 7.16, 22.48], [2.07, 11.46, 22.35], [8.85, 11.49, 22.4], [5.44, 9.34, 22.62], [1.81, 9.38, 22.51], [9.03, 9.38, 22.63], [1.62, 7.26, 22.46], [9.23, 7.25, 22.61], [5.47, 11.46, 22.74], [0.07, 12.09, 23.36], [0.01, 6.04, 23.34], [7.25, 0.38, 23.41], [3.45, 6.71, 23.57], [3.65, 0.34, 23.48], [7.28, 6.58, 23.52], [0.25, 3.7, 23.43], [0.02, 9.85, 23.46], [7.48, 2.85, 23.59], [3.59, 8.95, 23.5], [3.8, 2.85, 23.59], [7.23, 8.91, 23.61], [5.9, 5.31, 24.89], [9.17, 0.74, 24.78], [1.67, 0.92, 24.39], [9.39, 3.14, 24.62], [1.9, 2.97, 24.72], [5.6, 3.21, 24.71], [9.01, 5.45, 24.82], [1.42, 6.42, 24.98], [5.7, 1.06, 24.96], [9.72, 7.26, 38.1], [7.56, 9.31, 37.42], [10.7, 9.31, 37.33], [6.63, 7.26, 35.37], [9.81, 7.26, 34.96], [7.47, 9.3, 34.53], [9.1, 9.3, 32.8], [6.78, 7.25, 32.37], [9.9, 7.25, 31.93], [0.61, 7.25, 30.14], [9.19, 9.29, 29.76], [6.94, 7.25, 29.34], [8.36, 7.29, 27.42], [6.05, 5.35, 27.09], [9.39, 9.28, 26.65], [4.29, 9.31, 38.1], [2.13, 11.35, 37.42], [5.27, 11.35, 37.33], [1.19, 9.3, 35.37], [4.37, 9.3, 34.96], [2.04, 11.35, 34.53], [3.66, 11.34, 32.8], [1.35, 9.3, 32.37], [4.46, 9.3, 31.93], [6.09, 9.3, 30.19], [3.76, 11.33, 29.78], [1.49, 9.27, 29.36], [2.9, 9.27, 27.49], [0.85, 7.12, 26.83], [3.74, 11.27, 26.62], [9.72, 11.35, 38.1], [7.56, 1.13, 37.42], [10.7, 1.13, 37.33], [6.63, 11.35, 35.37], [9.81, 11.35, 34.96], [7.47, 1.13, 34.53], [9.1, 1.12, 32.8], [6.78, 11.34, 32.37], [9.9, 11.34, 31.93], [0.65, 11.3, 30.21], [9.12, 1.15, 29.81], [6.93, 11.34, 29.33], [8.35, 11.27, 27.4], [6.09, 9.3, 27.25], [9.39, 0.95, 26.44], [4.29, 1.13, 38.1], [2.13, 3.18, 37.42], [5.27, 3.17, 37.33], [1.19, 1.13, 35.37], [4.37, 1.13, 34.96], [2.04, 3.17, 34.53], [3.66, 3.17, 32.8], [1.35, 1.12, 32.37], [4.46, 1.12, 31.93], [6.08, 1.12, 30.2], [3.71, 3.17, 29.81], [1.41, 1.1, 29.39], [2.95, 1.05, 27.62], [0.67, 11.32, 27.3], [3.65, 3.21, 26.8], [9.72, 3.18, 38.1], [7.56, 5.22, 37.42], [10.7, 5.22, 37.33], [6.63, 3.17, 35.37], [9.81, 3.17, 34.96], [7.47, 5.22, 34.53], [9.1, 5.21, 32.8], [6.78, 3.17, 32.37], [9.9, 3.17, 31.93], [0.66, 3.18, 30.26], [9.13, 5.17, 29.79], [6.79, 3.16, 29.24], [8.28, 3.1, 27.35], [5.95, 0.97, 27.12], [9.31, 5.26, 26.49], [4.29, 5.22, 38.1], [2.13, 7.27, 37.42], [5.27, 7.26, 37.33], [1.19, 5.21, 35.37], [4.37, 5.22, 34.96], [2.04, 7.26, 34.53], [3.66, 7.25, 32.8], [1.35, 5.21, 32.37], [4.46, 5.21, 31.93], [6.1, 5.21, 30.2], [3.77, 7.26, 29.82], [1.4, 5.22, 29.3], [3.12, 5.3, 27.7], [0.43, 3.11, 27.41], [3.95, 7.34, 26.74]], "relaxed_positions_A": [[0.0, 7.45, 6.7], [7.38, 11.36, 6.85], [3.5, 11.36, 6.85], [0.0, 9.47, 6.96], [7.25, 9.35, 6.96], [3.63, 9.35, 6.96], [7.14, 7.33, 6.88], [3.74, 7.34, 6.88], [0.0, 11.48, 7.0], [5.44, 12.05, 8.01], [5.44, 6.12, 7.93], [1.85, 0.36, 7.96], [9.1, 6.65, 7.97], [9.02, 0.36, 7.96], [1.78, 6.65, 7.97], [5.44, 3.82, 7.91], [5.44, 9.69, 8.01], [1.82, 2.72, 7.88], [9.07, 9.06, 8.01], [9.05, 2.72, 7.88], [1.81, 9.06, 8.01], [0.0, 5.35, 8.68], [3.85, 1.12, 8.83], [7.02, 1.12, 8.83], [3.62, 3.26, 8.78], [7.25, 3.26, 8.78], [0.0, 3.21, 8.78], [3.39, 5.39, 8.96], [7.48, 5.39, 8.96], [0.0, 1.06, 9.1], [5.44, 7.25, 9.82], [2.0, 11.48, 9.91], [8.87, 11.48, 9.91], [5.44, 9.35, 10.07], [1.82, 9.41, 10.06], [9.05, 9.41, 10.06], [1.63, 7.3, 10.09], [9.24, 7.3, 10.09], [5.44, 11.43, 10.2], [0.0, 12.23, 11.03], [0.0, 6.01, 11.02], [7.24, 0.44, 11.02], [3.61, 6.46, 11.02], [3.63, 0.44, 11.02], [7.26, 6.46, 11.02], [0.0, 3.62, 10.96], [0.0, 9.81, 11.04], [7.25, 2.94, 10.97], [3.62, 9.0, 11.04], [3.62, 2.94, 10.97], [7.25, 9.0, 11.04], [5.43, 5.33, 11.88], [9.21, 1.15, 11.97], [1.66, 1.15, 11.97], [9.06, 3.25, 12.06], [1.81, 3.25, 12.06], [5.43, 3.25, 12.06], [8.9, 5.33, 12.15], [1.97, 5.33, 12.15], [5.43, 1.15, 12.24], [0.0, 7.28, 12.93], [7.4, 11.46, 13.02], [3.46, 11.46, 13.02], [0.0, 9.38, 13.11], [7.25, 9.38, 13.11], [3.62, 9.38, 13.11], [7.1, 7.28, 13.19], [3.77, 7.28, 13.19], [0.0, 11.46, 13.29], [5.43, 12.2, 14.15], [5.43, 6.07, 14.15], [1.81, 0.37, 14.15], [9.06, 6.51, 14.15], [9.06, 0.37, 14.15], [1.81, 6.51, 14.15], [5.43, 3.65, 14.15], [5.43, 9.78, 14.15], [1.81, 2.91, 14.15], [9.06, 9.04, 14.15], [9.06, 2.91, 14.15], [1.81, 9.04, 14.15], [0.0, 5.33, 15.02], [3.77, 1.15, 15.11], [7.1, 1.15, 15.11], [3.62, 3.25, 15.2], [7.25, 3.25, 15.2], [0.0, 3.25, 15.2], [3.46, 5.33, 15.29], [7.4, 5.33, 15.29], [0.0, 1.15, 15.37], [5.43, 7.28, 16.07], [1.97, 11.46, 16.15], [8.9, 11.46, 16.15], [5.43, 9.38, 16.25], [1.81, 9.38, 16.24], [9.06, 9.38, 16.24], [1.66, 7.28, 16.33], [9.21, 7.28, 16.33], [5.43, 11.46, 16.43], [0.0, 12.2, 17.29], [0.0, 6.07, 17.29], [7.25, 0.37, 17.29], [3.62, 6.51, 17.29], [3.62, 0.37, 17.29], [7.25, 6.51, 17.29], [0.0, 3.65, 17.29], [0.0, 9.78, 17.29], [7.25, 2.91, 17.29], [3.62, 9.04, 17.29], [3.62, 2.91, 17.29], [7.25, 9.04, 17.29], [5.43, 5.33, 18.15], [9.21, 1.15, 18.25], [1.66, 1.15, 18.25], [9.06, 3.25, 18.34], [1.81, 3.25, 18.34], [5.43, 3.25, 18.34], [8.9, 5.33, 18.43], [1.97, 5.33, 18.43], [5.43, 1.15, 18.51], [0.0, 7.28, 19.21], [7.4, 11.46, 19.29], [3.46, 11.46, 19.29], [0.0, 9.38, 19.38], [7.25, 9.38, 19.38], [3.62, 9.38, 19.38], [7.07, 7.28, 19.48], [3.79, 7.27, 19.47], [0.0, 11.47, 19.55], [5.43, 12.16, 20.42], [5.42, 6.08, 20.48], [1.85, 0.37, 20.4], [9.05, 6.55, 20.4], [9.05, 0.36, 20.39], [1.82, 6.52, 20.38], [5.45, 3.68, 20.44], [5.43, 9.74, 20.47], [1.86, 2.89, 20.42], [9.05, 9.05, 20.47], [9.05, 2.89, 20.42], [1.82, 9.04, 20.4], [10.85, 5.32, 21.17], [3.81, 1.15, 21.39], [7.07, 1.17, 21.38], [3.65, 3.27, 21.51], [7.27, 3.28, 21.5], [0.03, 3.24, 21.38], [3.42, 5.34, 21.68], [7.41, 5.36, 21.63], [10.86, 1.13, 21.6], [5.38, 7.16, 22.46], [2.08, 11.46, 22.33], [8.85, 11.49, 22.39], [5.42, 9.34, 22.62], [1.81, 9.38, 22.53], [9.03, 9.38, 22.65], [1.61, 7.25, 22.46], [9.22, 7.25, 22.6], [5.47, 11.47, 22.71], [0.08, 12.1, 23.37], [-0.01, 6.04, 23.37], [7.25, 0.38, 23.43], [3.44, 6.71, 23.61], [3.66, 0.36, 23.51], [7.25, 6.58, 23.55], [0.13, 3.68, 23.42], [0.02, 9.87, 23.44], [7.46, 2.84, 23.58], [3.59, 8.93, 23.49], [3.78, 2.85, 23.57], [7.22, 8.91, 23.59], [5.85, 5.31, 24.84], [9.2, 0.8, 24.76], [1.68, 0.93, 24.36], [9.31, 3.16, 24.65], [1.88, 2.98, 24.7], [5.58, 3.22, 24.72], [9.0, 5.47, 24.85], [1.4, 6.42, 24.98], [5.67, 1.06, 24.9], [9.84, 7.27, 38.11], [7.68, 9.32, 37.43], [10.82, 9.32, 37.34], [6.75, 7.27, 35.38], [9.92, 7.27, 34.97], [7.59, 9.31, 34.54], [9.22, 9.31, 32.81], [6.9, 7.26, 32.38], [10.01, 7.26, 31.94], [0.63, 7.24, 30.09], [9.2, 9.3, 29.76], [6.96, 7.27, 29.35], [8.29, 7.33, 27.35], [6.03, 5.33, 27.08], [9.4, 9.28, 26.63], [4.41, 9.32, 38.11], [2.25, 11.36, 37.43], [5.39, 11.36, 37.34], [1.31, 9.31, 35.38], [4.49, 9.31, 34.97], [2.16, 11.36, 34.54], [3.78, 11.35, 32.81], [1.46, 9.31, 32.38], [4.58, 9.31, 31.94], [6.11, 9.32, 30.15], [3.79, 11.33, 29.79], [1.51, 9.28, 29.36], [2.9, 9.28, 27.45], [0.86, 7.12, 26.87], [3.72, 11.28, 26.59], [9.84, 11.36, 38.11], [7.68, 1.14, 37.43], [10.82, 1.14, 37.34], [6.75, 11.36, 35.38], [9.92, 11.36, 34.97], [7.59, 1.14, 34.54], [9.22, 1.13, 32.81], [6.9, 11.35, 32.38], [10.01, 11.35, 31.94], [0.66, 11.31, 30.17], [9.18, 1.14, 29.83], [6.97, 11.35, 29.31], [8.32, 11.28, 27.31], [6.07, 9.32, 27.26], [9.44, 0.96, 26.45], [4.41, 1.14, 38.11], [2.25, 3.19, 37.43], [5.39, 3.18, 37.34], [1.31, 1.14, 35.38], [4.49, 1.14, 34.97], [2.16, 3.18, 34.54], [3.78, 3.18, 32.81], [1.46, 1.13, 32.38], [4.58, 1.13, 31.94], [6.1, 1.11, 30.15], [3.77, 3.16, 29.84], [1.45, 1.12, 29.4], [2.95, 1.05, 27.6], [0.7, 11.32, 27.32], [3.68, 3.19, 26.84], [9.84, 3.19, 38.11], [7.68, 5.23, 37.43], [10.82, 5.23, 37.34], [6.75, 3.18, 35.38], [9.92, 3.18, 34.97], [7.59, 5.23, 34.54], [9.22, 5.22, 32.81], [6.9, 3.18, 32.38], [10.01, 3.18, 31.94], [0.7, 3.2, 30.22], [9.18, 5.2, 29.83], [6.88, 3.16, 29.29], [8.25, 3.1, 27.28], [5.94, 1.03, 27.1], [9.28, 5.28, 26.52], [4.41, 5.23, 38.11], [2.25, 7.28, 37.43], [5.39, 7.27, 37.34], [1.31, 5.22, 35.38], [4.49, 5.23, 34.97], [2.16, 7.27, 34.54], [3.78, 7.26, 32.81], [1.46, 5.22, 32.38], [4.58, 5.22, 31.94], [6.12, 5.21, 30.15], [3.84, 7.27, 29.82], [1.49, 5.22, 29.33], [3.1, 5.31, 27.64], [0.52, 3.15, 27.39], [3.95, 7.35, 26.73]], "largest_force_eV_per_A": 0.033}, "notes_on_the_results": {"warnings": ["The Fermi level has reached r²SCAN's own conduction band, whose carriers hold it back, so the barriers are less sure. The edges are read just behind the relaxed atoms.", "The joined cell has rearranged, moving an atom of O in YInO₃ by 1.3 Å, and another search could end elsewhere."]}, "run_times": ["structure search with the learned potential PET-MAD and D3 (270 atoms): 649 s on 16 vCPUs (AMD EPYC).", "r²SCAN+rVV10 potentials and edges of a bulk crystal in our DFT code (30 atoms): 14 s on 16 vCPUs (Intel Xeon).", "HSE06 band edges of a bulk crystal in our DFT code (30 atoms): 16 s on 60 vCPUs (AMD EPYC).", "r²SCAN+rVV10 relaxation of a slab in our DFT code, 3 runs (90 to 270 atoms): 79 to 528 s each on 16 vCPUs (AMD EPYC, Intel Xeon).", "r²SCAN+rVV10 single point of a slab in our DFT code, 2 runs (180 to 270 atoms): 313 to 556 s each on 60 vCPUs (Intel Xeon).", "r²SCAN+rVV10 single point of a slab in our DFT code (90 atoms): 141 s on 16 vCPUs (Intel Xeon)."]}